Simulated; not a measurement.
{"material": "P4₂/nmc ZrO₂(100) on Ibam Na₃AgO₂(001)", "family": "junctions of semiconductors and insulators", "design": {"substrate": "Na3AgO2", "film": "ZrO2 P4_2/nmc", "fit": 1}, "method": "One abrupt interface between two stoichiometric slabs in vacuum, at 0 K, with the film strained to the substrate. Indices are on the axes of each space group's standard setting. Each crystal was relaxed beforehand in r²SCAN+rVV10 in VASP. The learned potential PET-MAD ranked its faces and endings, and with D3 chose the arrangement, and but for magnetic metals and some other magnets set the film's thinning and inner displacements and each slab's far face, which DFT holds as they are. r²SCAN+rVV10 in our DFT code (PAW, 480 eV, dipole correction) relaxed up to 6 Å on each side of the interface, and the same atoms of each slab alone, for up to three pairs of endings. The values are those of the pair with the highest work of separation less the cost of its two cuts, which is the potential's less what the bare slabs gain in DFT. Band edges are those of the unstrained bulk crystals in HSE06, plus any spin–orbit shift from r²SCAN in VASP, lined up by the atoms' potentials in each slab's middle, and followed to the interface along any field there.", "check_against_measurements": {"summary": "The valence offsets were compared with published measurements on 103 pairs, whatever face was measured, and the conduction offsets on 40, many of them derived from measured gaps. They were 0.91 and 0.93 eV off (root mean square). Half of the valence offsets were within 0.38 eV, but 19 missed by over 1 eV, and the worst by 3.9 eV. Sorted afterwards, those with a face that is said to be made neutral by a partly filled plane, or with a warning of a field, did no better than predicting no change, and those with a gap of over 6 eV were about 1.2 eV off. The work and the dipole are unchecked. About a fifth of the library was added after this comparison: most of its magnets, ordered alloys and semimetals, every crystal of over 24 atoms, and those with Pr, Nd or a noble gas.", "properties": {"valence offset": {"bar": "missed, with a mean error in a change of 0.92 eV, against a bar of 0.35 and 1.76 for predicting no change", "least_change_taken_as_resolved": "0.95 eV"}, "conduction offset": {"bar": "missed, with a mean error in a change of 0.70 eV, against a bar of 0.35 and 1.42 for predicting no change", "least_change_taken_as_resolved": "0.95 eV"}}}, "known_limit": "Our DFT code often warns that a k-mesh, which is shifted off Γ, lacks the crystal's symmetry. For 107 bulk crystals with that warning, the HSE06 gaps were within 0.1 eV of VASP's. Its effect on the slabs is untested.", "warnings": ["Nothing tests how far the two crystals would react in time, or whether this interface could be grown. Other faces, endings or oxygen contents can give very different values."], "caution": "Some of these results are doubtful; see the notes after them.", "substrate": {"formula": "Na3AgO2", "space_group": "Ibam", "lattice_lengths_A": [5.398, 10.775, 5.832], "face": "(001)", "cells_in_the_ending": 1, "outer_planes_before_relaxing": "Na₃, Ag₂O₄ at 1.5 Å, Na₆ at 2.9 Å (the cut goes through a plane of Na₆, and leaves it partly filled, with Na₃)", "on_the_relaxed_bare_face": "each element's outermost atom lies at a depth of 0.0 Å for Na, 1.1 Å for Ag and 1.2 Å for O", "hse06_gap_eV": 2.29, "r2scan_rvv10_gap_without_spin_orbit_coupling_eV": 1.51, "spin_orbit_coupling_included": true, "bare_ionisation_energy_eV": 2.64, "bare_electron_affinity_eV": 0.35}, "film": {"formula": "ZrO2", "space_group": "P4_2/nmc", "lattice_lengths_A": [3.596, 3.596, 5.201], "face": "(100)", "cells_in_the_ending": 1, "outer_planes_before_relaxing": "ZrO₂, ZrO₂ at 1.8 Å", "on_the_relaxed_bare_face": "each element's outermost atom lies at a depth of 0.0 Å for O and 0.4 Å for Zr", "note": "The lattice lengths are the unstrained crystal's, and the bare levels the strained film's.", "hse06_gap_eV": 5.69, "r2scan_rvv10_gap_without_spin_orbit_coupling_eV": 4.58, "spin_orbit_coupling_included": true, "bare_ionisation_energy_eV": 7.37, "bare_electron_affinity_eV": 1.68}, "fit": "3 cells of ZrO₂(100) on 1 of Na₃AgO₂(001), with [001] along [100], in 58.2 Å² and 195 atoms; the film is strained by +3.8% and −0.1% in the plane and −0.4% along its normal", "values": {"valence_offset_eV": -1.97, "conduction_offset_eV": 1.42, "work_of_separation_J_per_m2": 1.32, "shortest_distance_across_A": 2.11, "interface_dipole_eV": 2.75, "alignment": "straddling (type I), with the lower conduction edge in Na₃AgO₂ and the higher valence edge in Na₃AgO₂"}, "standard_errors": {}, "definitions": {"valence_offset_eV": "The film's valence edge less the substrate's.", "conduction_offset_eV": "The film's conduction edge less the substrate's.", "work_of_separation_J_per_m2": "The energy to part the interface into two relaxed slabs, with the film still strained.", "shortest_distance_across_A": "The shortest distance between an atom of the substrate and one of the film.", "interface_dipole_eV": "How far joining raises the film's levels against the substrate's, from where a common vacuum level puts them."}, "search": ["the learned potential PET-MAD, with D3's dispersion, relaxed 32 placings, and has a work of separation of 1.44 J/m² for this one", "Na₃AgO₂ ends, before relaxing and in one cell of its face, in Na₃, Ag₂O₄ at 1.5 Å, Na₆ at 2.9 Å (the cut goes through a plane of Na₆, and leaves it partly filled, with Na₃)", "ZrO₂ ends, before relaxing and in one cell of its face, in ZrO₂, ZrO₂ at 1.8 Å"], "other_endings": [], "bonding": "shortest distance across 2.11 Å (Zr–O, the film's atom first); contacts within 1.17 times their covalent radii and 0.7 Å of both atoms' shortest: Zr–O 3.4 per nm² at 2.11–2.19 Å, O–Na 10.3 per nm² at 2.15–2.64 Å", "structure": {"cell_A": [[5.398, 0.0, 0.0], [0.0, 10.775, 0.0], [0.0, 0.0, 56.0]], "symbols": "Na Na Na Ag Ag O O O O Na Na Na Na Na Na Ag Ag O O O O Na Na Na Na Na Na Ag Ag O O O O Na Na Na Na Na Na Ag Ag O O O O Na Na Na Na Na Na Ag Ag O O O O Na Na Na Na Na Na Ag Ag O O O O Na Na Na Na Na Na Ag Ag O O O O Na Na Na Na Na Na Ag Ag O O O O Na Na Na Zr O O Zr O O Zr O O Zr O O Zr O O Zr O O Zr O O Zr O O Zr O O Zr O O Zr O O Zr O O Zr O O Zr O O Zr O O Zr O O Zr O O Zr O O Zr O O Zr O O Zr O O Zr O O Zr O O Zr O O Zr O O Zr O O Zr O O Zr O O Zr O O Zr O O Zr O O Zr O O Zr O O", "substrate_atoms": 96, "positions_from_the_learned_potential_A": [[2.69, 5.38, 6.76], [0.51, 8.64, 6.9], [4.89, 2.13, 6.9], [2.7, 10.77, 7.89], [5.4, 5.38, 7.93], [1.22, 1.41, 8.06], [4.18, 9.36, 8.06], [3.95, 3.95, 7.98], [1.44, 6.82, 7.97], [0.0, 10.77, 9.4], [2.7, 5.38, 9.5], [0.06, 2.81, 9.5], [2.72, 2.58, 9.31], [5.34, 7.96, 9.5], [2.68, 8.19, 9.31], [5.4, 5.39, 10.89], [2.7, 10.77, 10.85], [3.9, 6.83, 10.89], [1.5, 3.94, 10.88], [1.22, 9.3, 10.87], [4.18, 1.47, 10.87], [2.7, 5.39, 12.33], [0.0, 0.0, 12.33], [2.7, 8.19, 12.33], [0.0, 7.97, 12.33], [2.7, 2.59, 12.33], [0.0, 2.8, 12.33], [2.7, 0.0, 13.78], [0.0, 5.39, 13.78], [1.21, 1.46, 13.78], [4.19, 9.31, 13.78], [3.91, 3.93, 13.78], [1.49, 6.85, 13.78], [0.0, 0.0, 15.24], [2.7, 5.39, 15.24], [0.0, 2.8, 15.24], [2.7, 2.59, 15.24], [0.0, 7.97, 15.24], [2.7, 8.19, 15.24], [0.0, 5.39, 16.7], [2.7, 0.0, 16.7], [3.91, 6.85, 16.7], [1.49, 3.93, 16.7], [1.21, 9.31, 16.7], [4.19, 1.46, 16.7], [2.7, 5.39, 18.16], [0.0, 0.0, 18.16], [2.7, 8.19, 18.16], [0.0, 7.97, 18.16], [2.7, 2.59, 18.16], [0.0, 2.8, 18.16], [2.7, 0.0, 19.62], [0.0, 5.39, 19.62], [1.21, 1.46, 19.62], [4.19, 9.31, 19.62], [3.91, 3.93, 19.62], [1.49, 6.85, 19.62], [0.0, 0.0, 21.07], [2.7, 5.39, 21.07], [0.0, 2.8, 21.07], [2.7, 2.59, 21.07], [0.0, 7.97, 21.07], [2.7, 8.19, 21.07], [0.0, 5.39, 22.53], [2.7, 0.0, 22.53], [3.91, 6.85, 22.53], [1.49, 3.93, 22.53], [1.21, 9.31, 22.53], [4.19, 1.46, 22.53], [2.7, 5.39, 23.99], [0.0, 0.0, 23.99], [2.7, 8.19, 23.99], [0.0, 7.97, 23.99], [2.7, 2.59, 23.99], [0.0, 2.8, 23.99], [2.76, 0.04, 25.44], [5.32, 5.4, 25.59], [1.21, 1.41, 25.25], [4.26, 9.36, 25.44], [3.75, 3.98, 25.6], [1.5, 6.83, 25.48], [0.08, 0.21, 26.76], [2.57, 5.49, 27.03], [4.53, 3.04, 27.65], [1.9, 3.01, 26.5], [0.2, 8.13, 26.82], [2.97, 8.28, 26.91], [5.29, 5.91, 28.66], [2.81, 0.16, 28.42], [4.36, 7.75, 29.16], [0.96, 4.27, 28.01], [1.46, 9.56, 27.83], [4.45, 1.19, 29.16], [5.25, 9.85, 29.23], [1.99, 8.06, 29.66], [1.44, 2.77, 29.51], [4.07, 4.41, 48.88], [2.94, 6.2, 49.24], [0.03, 6.21, 49.18], [1.44, 6.2, 47.69], [2.62, 4.41, 47.43], [5.4, 4.41, 47.35], [4.64, 4.41, 45.41], [3.7, 6.21, 45.42], [0.98, 6.21, 45.59], [2.03, 6.2, 43.76], [3.05, 4.41, 43.76], [0.35, 4.41, 43.76], [4.73, 4.4, 41.97], [3.71, 6.2, 41.96], [1.01, 6.2, 41.97], [2.03, 6.2, 40.17], [3.05, 4.41, 40.17], [0.35, 4.41, 40.17], [4.73, 4.4, 38.38], [3.71, 6.2, 38.38], [1.01, 6.2, 38.38], [2.03, 6.2, 36.59], [3.05, 4.41, 36.59], [0.35, 4.41, 36.59], [4.61, 4.42, 34.95], [3.7, 6.23, 34.92], [1.02, 6.21, 34.83], [1.65, 6.25, 32.83], [2.79, 4.43, 33.09], [0.14, 4.45, 33.12], [4.23, 4.52, 31.57], [3.12, 6.19, 31.18], [0.33, 6.12, 31.23], [4.07, 8.0, 48.88], [2.94, 9.8, 49.24], [0.03, 9.8, 49.18], [1.44, 9.8, 47.69], [2.62, 8.0, 47.43], [5.4, 8.0, 47.35], [4.64, 8.0, 45.41], [3.7, 9.8, 45.42], [0.98, 9.8, 45.59], [2.03, 9.8, 43.76], [3.05, 8.0, 43.76], [0.35, 8.0, 43.76], [4.73, 8.0, 41.97], [3.71, 9.79, 41.96], [1.01, 9.79, 41.97], [2.03, 9.8, 40.17], [3.05, 8.0, 40.17], [0.35, 8.0, 40.17], [4.73, 8.0, 38.38], [3.71, 9.79, 38.38], [1.01, 9.79, 38.38], [2.03, 9.8, 36.59], [3.05, 8.0, 36.59], [0.35, 8.0, 36.59], [4.66, 8.02, 34.89], [3.68, 9.82, 34.81], [0.99, 9.85, 34.75], [1.78, 9.75, 32.75], [2.87, 7.99, 32.92], [0.19, 7.91, 33.08], [4.44, 7.94, 31.33], [3.52, 9.85, 31.15], [0.76, 9.29, 31.11], [4.07, 0.82, 48.88], [2.94, 2.61, 49.24], [0.03, 2.62, 49.18], [1.44, 2.61, 47.69], [2.62, 0.82, 47.43], [5.4, 0.82, 47.35], [4.64, 0.82, 45.41], [3.7, 2.61, 45.42], [0.98, 2.61, 45.59], [2.03, 2.61, 43.76], [3.05, 0.82, 43.76], [0.35, 0.82, 43.76], [4.73, 0.81, 41.97], [3.71, 2.61, 41.96], [1.01, 2.6, 41.97], [2.03, 2.61, 40.17], [3.05, 0.82, 40.17], [0.35, 0.82, 40.17], [4.73, 0.81, 38.38], [3.71, 2.61, 38.38], [1.01, 2.6, 38.38], [2.03, 2.61, 36.59], [3.05, 0.82, 36.59], [0.35, 0.82, 36.59], [4.72, 0.8, 34.84], [3.72, 2.58, 34.89], [1.0, 2.54, 34.77], [1.54, 2.65, 32.8], [2.67, 0.91, 32.76], [0.06, 0.81, 32.86], [4.15, 1.12, 31.25], [2.99, 2.85, 31.09], [0.16, 2.79, 31.24]], "relaxed_positions_A": [[2.69, 5.38, 6.76], [0.51, 8.64, 6.9], [4.89, 2.13, 6.9], [2.7, 10.77, 7.89], [5.4, 5.38, 7.93], [1.22, 1.41, 8.06], [4.18, 9.36, 8.06], [3.95, 3.95, 7.98], [1.44, 6.82, 7.97], [0.0, 10.77, 9.4], [2.7, 5.38, 9.5], [0.06, 2.81, 9.5], [2.72, 2.58, 9.31], [5.34, 7.96, 9.5], [2.68, 8.19, 9.31], [5.4, 5.39, 10.89], [2.7, 10.77, 10.85], [3.9, 6.83, 10.89], [1.5, 3.94, 10.88], [1.22, 9.3, 10.87], [4.18, 1.47, 10.87], [2.7, 5.39, 12.33], [0.0, 0.0, 12.33], [2.7, 8.19, 12.33], [0.0, 7.97, 12.33], [2.7, 2.59, 12.33], [0.0, 2.8, 12.33], [2.7, 0.0, 13.78], [0.0, 5.39, 13.78], [1.21, 1.46, 13.78], [4.19, 9.31, 13.78], [3.91, 3.93, 13.78], [1.49, 6.85, 13.78], [0.0, 0.0, 15.24], [2.7, 5.39, 15.24], [0.0, 2.8, 15.24], [2.7, 2.59, 15.24], [0.0, 7.97, 15.24], [2.7, 8.19, 15.24], [0.0, 5.39, 16.7], [2.7, 0.0, 16.7], [3.91, 6.85, 16.7], [1.49, 3.93, 16.7], [1.21, 9.31, 16.7], [4.19, 1.46, 16.7], [2.7, 5.39, 18.16], [0.0, 0.0, 18.16], [2.7, 8.19, 18.16], [0.0, 7.97, 18.16], [2.7, 2.59, 18.16], [0.0, 2.8, 18.16], [2.7, 0.0, 19.62], [0.0, 5.39, 19.62], [1.21, 1.46, 19.62], [4.19, 9.31, 19.62], [3.91, 3.93, 19.62], [1.49, 6.85, 19.62], [0.0, 0.0, 21.07], [2.7, 5.39, 21.07], [0.0, 2.8, 21.07], [2.7, 2.59, 21.07], [0.0, 7.97, 21.07], [2.7, 8.19, 21.07], [0.0, 5.39, 22.53], [2.7, 0.0, 22.53], [3.91, 6.85, 22.53], [1.49, 3.93, 22.53], [1.21, 9.31, 22.53], [4.19, 1.46, 22.53], [2.7, 5.39, 23.99], [0.0, 0.0, 23.99], [2.7, 8.19, 23.99], [0.0, 7.97, 23.99], [2.7, 2.59, 23.99], [0.0, 2.8, 23.99], [2.75, 0.03, 25.45], [5.34, 5.39, 25.6], [1.2, 1.41, 25.27], [4.26, 9.35, 25.44], [3.76, 3.97, 25.61], [1.52, 6.83, 25.49], [0.06, 0.19, 26.76], [2.59, 5.49, 27.03], [4.54, 3.03, 27.65], [1.91, 2.99, 26.51], [0.21, 8.11, 26.83], [2.97, 8.27, 26.92], [5.28, 5.92, 28.67], [2.79, 0.17, 28.44], [4.34, 7.75, 29.18], [0.95, 4.28, 28.0], [1.46, 9.56, 27.84], [4.43, 1.2, 29.18], [5.24, 9.85, 29.25], [1.98, 8.03, 29.68], [1.44, 2.79, 29.52], [4.08, 4.41, 48.89], [2.94, 6.21, 49.25], [0.03, 6.21, 49.19], [1.44, 6.21, 47.7], [2.63, 4.41, 47.44], [5.4, 4.41, 47.36], [4.65, 4.42, 45.42], [3.7, 6.21, 45.43], [0.98, 6.21, 45.6], [2.03, 6.21, 43.77], [3.05, 4.41, 43.77], [0.35, 4.42, 43.77], [4.73, 4.41, 41.98], [3.71, 6.2, 41.98], [1.01, 6.2, 41.98], [2.03, 6.21, 40.19], [3.05, 4.41, 40.19], [0.35, 4.42, 40.19], [4.73, 4.41, 38.4], [3.71, 6.2, 38.39], [1.01, 6.2, 38.39], [2.03, 6.21, 36.6], [3.05, 4.41, 36.6], [0.35, 4.42, 36.6], [4.61, 4.42, 34.96], [3.71, 6.23, 34.93], [1.02, 6.21, 34.84], [1.64, 6.25, 32.84], [2.81, 4.43, 33.12], [0.15, 4.46, 33.13], [4.23, 4.53, 31.59], [3.11, 6.19, 31.2], [0.32, 6.13, 31.23], [4.08, 8.0, 48.89], [2.94, 9.8, 49.25], [0.03, 9.8, 49.19], [1.44, 9.8, 47.7], [2.63, 8.0, 47.44], [5.4, 8.01, 47.36], [4.65, 8.01, 45.42], [3.7, 9.8, 45.43], [0.98, 9.8, 45.6], [2.03, 9.8, 43.77], [3.05, 8.01, 43.77], [0.35, 8.01, 43.77], [4.73, 8.0, 41.98], [3.71, 9.8, 41.98], [1.01, 9.79, 41.98], [2.03, 9.8, 40.19], [3.05, 8.01, 40.19], [0.35, 8.01, 40.19], [4.73, 8.0, 38.4], [3.71, 9.8, 38.39], [1.01, 9.79, 38.39], [2.03, 9.8, 36.6], [3.05, 8.01, 36.6], [0.35, 8.01, 36.6], [4.66, 8.02, 34.9], [3.68, 9.83, 34.82], [0.99, 9.85, 34.75], [1.78, 9.76, 32.76], [2.87, 8.0, 32.94], [0.2, 7.92, 33.09], [4.43, 7.95, 31.36], [3.52, 9.86, 31.16], [0.77, 9.29, 31.12], [4.08, 0.82, 48.89], [2.94, 2.62, 49.25], [0.03, 2.62, 49.19], [1.44, 2.62, 47.7], [2.63, 0.82, 47.44], [5.4, 0.82, 47.36], [4.65, 0.82, 45.42], [3.7, 2.62, 45.43], [0.98, 2.62, 45.6], [2.03, 2.62, 43.77], [3.05, 0.82, 43.77], [0.35, 0.82, 43.77], [4.73, 0.82, 41.98], [3.71, 2.61, 41.98], [1.01, 2.61, 41.98], [2.03, 2.62, 40.19], [3.05, 0.82, 40.19], [0.35, 0.82, 40.19], [4.73, 0.82, 38.4], [3.71, 2.61, 38.39], [1.01, 2.61, 38.39], [2.03, 2.62, 36.6], [3.05, 0.82, 36.6], [0.35, 0.82, 36.6], [4.72, 0.8, 34.86], [3.72, 2.58, 34.9], [1.0, 2.55, 34.78], [1.55, 2.67, 32.81], [2.68, 0.92, 32.78], [0.07, 0.8, 32.87], [4.16, 1.12, 31.27], [2.99, 2.86, 31.1], [0.17, 2.8, 31.26]], "largest_force_eV_per_A": 0.043}, "notes_on_the_results": {"warnings": ["Na₃AgO₂'s bare levels, and so the dipole, are those of its partly filled plane, and may be far from a real surface's. So may the line-up, where the crystals hardly bond.", "The joined cell has rearranged, moving an atom of Na in Na₃AgO₂ by 1.3 Å, and another search could end elsewhere.", "The crystals have begun to react or mix, and the values include that. These atoms have lost at least half of their shortest bonds to their own crystal, and are bonded to the other: 1 O of Na₃AgO₂ (from Na to Zr)."]}, "run_times": ["structure search with the learned potential PET-MAD and D3 (195 atoms): 898 s on 16 vCPUs (AMD EPYC).", "r²SCAN+rVV10 potentials and edges of a bulk crystal in our DFT code, 2 runs (6 to 12 atoms): 4 to 8 s each on 16 vCPUs (AMD EPYC).", "HSE06 band edges of a bulk crystal in our DFT code, 2 runs (6 to 12 atoms): 6 to 28 s each on 16 vCPUs (AMD EPYC, Intel Xeon).", "r²SCAN+rVV10 relaxation of a slab in our DFT code, 3 runs (96 to 195 atoms): 60 to 358 s each on 16 vCPUs (AMD EPYC).", "r²SCAN+rVV10 single point of a slab in our DFT code, 3 runs (96 to 195 atoms): 38 to 290 s each on 16 vCPUs (AMD EPYC)."]}